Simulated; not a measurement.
{"formula": "Gd(SeO3)F", "space_group": "P-1", "property": "refractive index and optical absorption", "method": {"name": "r²SCAN by independent particles, moved to HSE06's gap, without excitons, local fields, phonons or spin–orbit coupling", "program": "dft", "known_error": "We have no test on magnets, and in our tests on 54 other crystals with direct gaps over 1.2 eV, it missed the refractive index measured below the gap by 3% on average."}, "notes": ["Coordinates of k are in the reciprocal axes of the conventional cell.", "The remaining notes are on the crystal's structure and ground state.", "The gap in r²SCAN is typically 20 to 30% too narrow, by our tests.", "r²SCAN can choose the wrong magnetic order, or give one to a crystal that really has none."], "caution": "The crystal's structure or ground state is in some doubt; see the notes after the results.", "values": {"refractive_index_at_long_wavelengths": 1.72, "electronic_permittivity": 2.94, "refractive_index_at_589_nm": 1.74, "refractive_index_at_589_nm_by_polarisation": {"at 19° from a": 1.64, "at 7° from c": 1.76, "at 9° from b": 1.81}, "birefringence_at_long_wavelengths": 0.166, "birefringence_at_589_nm": 0.178, "abbe_number": 46, "onset_of_direct_absorption_at_1_per_μm_eV": 5.85, "onset_above_band_gap_eV": 0.12, "onset_of_direct_absorption_at_10_per_μm_eV": 6.35, "direct_absorption_at_589_nm_per_μm": 0, "efficiency_of_an_ideal_solar_cell_0.5_μm_thick_by_direct_absorption_percent": 0.0}, "structure": {"cell": {"a": 4.45, "b": 6.591, "c": 7.055, "alpha": 92.57, "beta": 95.08, "gamma": 96.82}, "sites": [["Gd", "2i", 0.0434, 0.1385, 0.2581], ["Se", "2i", 0.1813, 0.3547, 0.779], ["O", "2i", 0.0133, 0.1842, 0.9281], ["O", "2i", 0.085, 0.4917, 0.269], ["O", "2i", 0.1233, 0.1781, 0.5878], ["F", "2i", 0.4558, 0.8368, 0.76]], "relaxed_in": "r²SCAN", "starting_structure": "a guess, made by putting other elements into another crystal's structure, and relaxing or resizing it with learned potentials"}, "ground_state": {"method": "r²SCAN", "program": "dft", "energy_above_hull_meV_per_atom": 26, "magnetic_order": "ferromagnetic", "kind_of_order_is_decided_in_this_method": false}, "notes_on_the_results": {"notes": ["Every transition is moved up by 1.28 eV, which makes the least direct gap 5.82 eV, as in HSE06. The band gap in HSE06 is 5.73 eV, and without phonons nothing is absorbed between the two.", "The transition across r²SCAN's least direct gap, at the zone-boundary point k = (0.5, 0, −0.5), is weak: its Kane energy 2|p|²/m is 0.36 eV, as a mean over polarisations. The first transition at that point whose mean Kane energy is 1 eV or more lies 0.25 eV higher.", "Some polarisation reaches 1 per μm at 5.82 eV, and at 6.04 eV all of them do, a spread of 0.22 eV. The first polarisation lies at 29° from c and the last at 6° from a, 84° apart.", "Up to 13 eV, the mean ε₂, smoothed by 0.1 eV, has peaks of 2.8 at 7.8 eV, 3.2 at 9.6 eV and 3.3 at 12.1 eV.", "In a magnet one shift for all transitions is crude, and those within an ion's own shell, which colour many such crystals, are missing. Local fields, which are strong in a molecule or a molecular ion, would lower the index most along its bonds, and can halve the birefringence. r²SCAN misplaces the f levels of Gd, so the transitions from or to them are unreliable.", "The onsets share the error of HSE06's gap. In our tests on crystals other than halides to which it gave 4 to 6 eV, HSE06 missed 14 measured band gaps by 0.4 eV on average, nearly always too narrow, and 28 edges of absorption by as much, either way.", "The remaining notes are on the crystal's structure and ground state.", "Another structure of this formula, one built by analogy with a form of HoSeO₃F, in space group P2_1/c, lies 18 meV per atom below the crystal.", "The magnetic order is undecided, since the lowest states are too close to rank with confidence.", "The gap depends on the order: in r²SCAN and on the same k-points, another state, with opposed spins and no net moment, has a gap that is 0.09 eV wider."]}, "run_times": {"this_property": ["HSE06 single point with band energies, 2 runs (12 atoms, 32 k-points, spin-polarised): 20 s (bands at 1 k-point) and 39 s (bands at 5 k-points) on 16 vCPUs (AMD EPYC).", "r²SCAN single point with independent-particle optics (12 atoms, 210 k-points, 105-point k-mesh for the optics, 132 bands, k·p interpolation between the k-points, spin-polarised): 52 s on 16 vCPUs (AMD EPYC).", "r²SCAN single point with independent-particle optics (12 atoms, 210 k-points, 1 k-point for the optics, 50 empty bands, spin-polarised): 78 s on 16 vCPUs (AMD EPYC).", "Together these used 50 vCPU-minutes."]}}